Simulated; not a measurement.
{"series": "Reactions with SiHCl3 in the gas: silylation, by its H–SiCl3, at a precursor's CH2CHCH2", "what_changes": "the precursor, which may be a fragment of one or the product of its earlier exchanges, and may never have been made", "about": "These values are gathered from the members' own records, and the series may have further members that aren't given here. A pair of members is compared in the methods that have both. The methods disagree on it if two put it in opposite orders, each by more than any stated margin, and it's otherwise too close to tell if one is within that margin. Signs are counted likewise. A percentage is null where the mean size is within the margin. Agreement between methods doesn't show that they're right.", "quantities": [{"quantity": "the reaction's enthalpy at 298 K, in kJ/mol", "methods_and_checks": ["Single points in def2-TZVPD in PySCF, on ωB97X-D3(BJ) structures (or in a few cases ωB97X-V's) that the learned potential OrbMol-v2 proposed, with harmonic thermal terms. Each is one reaction of free molecules in the gas, which was listed by rule, and the pair may react faster in another way. Against measurements on small molecules, ωB97M-V missed three of our five marks. Its reaction enthalpies are off by 7 kJ/mol on average (8%) in 27 cases with no transition metal, which passed, and by 20 (24%) in 14 with one, which missed. Its 16 rates of abstraction are off threefold on average, which passed. Its 12 other rates are off twentyfold, and their changes between like cases by 106%, which missed. The worst are its only two of transition metals: Ti(NMe2)4 with NH3 is ten million times too slow, for no known reason, and Fe(CO)4 with H2, which changes spin, 20,000 times too fast. Its 20 activation energies are off by 7 kJ/mol (42%), which missed. In that order CCSD(T), which lacks that Ti case, is off by 6%, 16%, elevenfold, eightfold and 21%. Four more cases have no calculated rate. Nearly all the rates are of silanes and germanes, and none is of Mo, W, Ru, Rh or Ir, nor of an exchange between centres, a silylation, an addition to an oxo or a transfer of O."], "members": [{"member": "Co(CH2CHCH2)(CO)3 + SiHCl3 → Co(SiCl3)(CO)3 + CH3CHCH2", "note": "Its own record has doubts.", "ωB97M-V": 15.9, "PW6B95-D3(BJ)": 10.5, "PBE0-D3(BJ)": 12.8, "r²SCAN-D4": 25.5}, {"member": "Mo(CH2CHCH2)Cp(CO)2 + SiHCl3 → Mo(SiCl3)Cp(CO)2 + CH3CHCH2 (Cp is cyclopentadienyl, C5H5)", "note": "Its own record has doubts.", "ωB97M-V": 24.6, "PW6B95-D3(BJ)": 21.9, "PBE0-D3(BJ)": 28.4, "r²SCAN-D4": 37.9}, {"member": "Ni(CH2CHCH2)Cp + SiHCl3 → Ni(SiCl3)Cp + CH3CHCH2 (Cp is cyclopentadienyl, C5H5) (Ni(SiCl3)Cp as a triplet)", "note": "Its own record has doubts.", "ωB97M-V": 35.7, "PW6B95-D3(BJ)": 33.7, "PBE0-D3(BJ)": 28.1, "r²SCAN-D4": 71.4}, {"member": "Rh(CH2CHCH2)3 + SiHCl3 → Rh(CH2CHCH2)2(SiCl3) + CH3CHCH2", "ωB97M-V": -88.5, "PW6B95-D3(BJ)": -92.1, "PBE0-D3(BJ)": -87.9, "r²SCAN-D4": -71.4}], "agreement": {"margin": 4.0, "all methods": {"on_each_member's_sign": {"agree": 4, "disagree": 0}, "on_each_pair's_order": {"agree": 5, "disagree": 0, "too_close_to_tell": 1}}, "PW6B95-D3(BJ) against ωB97M-V": {"on_each_member's_sign": {"agree": 4, "disagree": 0}, "on_each_pair's_order": {"agree": 6, "disagree": 0}, "mean_difference": -3.42, "mean_absolute_difference_as_percent_of_the_mean_size": 8.3, "mean_absolute_difference_in_changes_between_members_as_percent_of_their_mean_size": 2.9}, "PBE0-D3(BJ) against ωB97M-V": {"on_each_member's_sign": {"agree": 4, "disagree": 0}, "on_each_pair's_order": {"agree": 5, "disagree": 0, "too_close_to_tell": 1}, "mean_difference": -1.58, "mean_absolute_difference_as_percent_of_the_mean_size": 9.2, "mean_absolute_difference_in_changes_between_members_as_percent_of_their_mean_size": 9.9}, "r²SCAN-D4 against ωB97M-V": {"on_each_member's_sign": {"agree": 4, "disagree": 0}, "on_each_pair's_order": {"agree": 6, "disagree": 0}, "mean_difference": 18.9, "mean_absolute_difference_as_percent_of_the_mean_size": 46.0, "mean_absolute_difference_in_changes_between_members_as_percent_of_their_mean_size": 21.5}}}, {"quantity": "the enthalpy of the fastest path's highest saddle over the free reactants at 298 K, in kJ/mol", "methods_and_checks": ["Single points in def2-TZVPD in PySCF, on ωB97X-D3(BJ) structures (or in a few cases ωB97X-V's) that the learned potential OrbMol-v2 proposed, with harmonic thermal terms. Each is one reaction of free molecules in the gas, which was listed by rule, and the pair may react faster in another way. Against measurements on small molecules, ωB97M-V missed three of our five marks. Its reaction enthalpies are off by 7 kJ/mol on average (8%) in 27 cases with no transition metal, which passed, and by 20 (24%) in 14 with one, which missed. Its 16 rates of abstraction are off threefold on average, which passed. Its 12 other rates are off twentyfold, and their changes between like cases by 106%, which missed. The worst are its only two of transition metals: Ti(NMe2)4 with NH3 is ten million times too slow, for no known reason, and Fe(CO)4 with H2, which changes spin, 20,000 times too fast. Its 20 activation energies are off by 7 kJ/mol (42%), which missed. In that order CCSD(T), which lacks that Ti case, is off by 6%, 16%, elevenfold, eightfold and 21%. Four more cases have no calculated rate. Nearly all the rates are of silanes and germanes, and none is of Mo, W, Ru, Rh or Ir, nor of an exchange between centres, a silylation, an addition to an oxo or a transfer of O."], "members": [{"member": "Co(CH2CHCH2)(CO)3 + SiHCl3 → Co(SiCl3)(CO)3 + CH3CHCH2", "note": "Its own record has doubts.", "ωB97M-V": 64.5, "PW6B95-D3(BJ)": 75.8, "PBE0-D3(BJ)": 65.8, "r²SCAN-D4": 72.8}, {"member": "Ni(CH2CHCH2)Cp + SiHCl3 → Ni(SiCl3)Cp + CH3CHCH2 (Cp is cyclopentadienyl, C5H5) (Ni(SiCl3)Cp as a triplet)", "note": "Its own record has doubts.", "ωB97M-V": 53.1, "PW6B95-D3(BJ)": 58.4, "PBE0-D3(BJ)": 44.8, "r²SCAN-D4": 33.7}, {"member": "Rh(CH2CHCH2)3 + SiHCl3 → Rh(CH2CHCH2)2(SiCl3) + CH3CHCH2", "ωB97M-V": 25.4, "PW6B95-D3(BJ)": 28.0, "PBE0-D3(BJ)": 15.6, "r²SCAN-D4": 24.6}], "agreement": {"margin": 4.0, "all methods": {"on_each_member's_sign": {"agree": 3, "disagree": 0}, "on_each_pair's_order": {"agree": 3, "disagree": 0}}, "PW6B95-D3(BJ) against ωB97M-V": {"on_each_member's_sign": {"agree": 3, "disagree": 0}, "on_each_pair's_order": {"agree": 3, "disagree": 0}, "mean_difference": 6.4, "mean_absolute_difference_as_percent_of_the_mean_size": 13.4, "mean_absolute_difference_in_changes_between_members_as_percent_of_their_mean_size": 22.3}, "PBE0-D3(BJ) against ωB97M-V": {"on_each_member's_sign": {"agree": 3, "disagree": 0}, "on_each_pair's_order": {"agree": 3, "disagree": 0}, "mean_difference": -5.6, "mean_absolute_difference_as_percent_of_the_mean_size": 13.6, "mean_absolute_difference_in_changes_between_members_as_percent_of_their_mean_size": 28.4}, "r²SCAN-D4 against ωB97M-V": {"on_each_member's_sign": {"agree": 3, "disagree": 0}, "on_each_pair's_order": {"agree": 3, "disagree": 0}, "mean_difference": -3.97, "mean_absolute_difference_as_percent_of_the_mean_size": 19.9, "mean_absolute_difference_in_changes_between_members_as_percent_of_their_mean_size": 70.8}}}]}